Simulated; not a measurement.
{"material": "P-3m1 SrZn₂P₂(0001) on Cmm2 V₂MoO₈(010)", "family": "junctions of semiconductors and insulators", "design": {"substrate": "V2MoO8", "film": "SrZn2P2", "fit": 1}, "method": "One abrupt interface between two stoichiometric slabs in vacuum, at 0 K, with the film strained to the substrate. Indices are on the axes of each space group's standard setting. Each crystal was relaxed beforehand in r²SCAN+rVV10 in VASP. The learned potential PET-MAD ranked its faces and endings, and with D3 chose the arrangement, and but for magnetic metals and some other magnets set the film's thinning and inner displacements and each slab's far face, which DFT holds as they are. r²SCAN+rVV10 in our DFT code (PAW, 480 eV, dipole correction) relaxed up to 6 Å on each side of the interface, and the same atoms of each slab alone, for up to three pairs of endings. The values are those of the pair with the highest work of separation less the cost of its two cuts, which is the potential's less what the bare slabs gain in DFT. Band edges are those of the unstrained bulk crystals in HSE06, plus any spin–orbit shift from r²SCAN in VASP, lined up by the atoms' potentials in each slab's middle, and followed to the interface along any field there.", "check_against_measurements": {"summary": "The valence offsets were compared with published measurements on 103 pairs, whatever face was measured, and the conduction offsets on 40, many of them derived from measured gaps. They were 0.91 and 0.93 eV off (root mean square). Half of the valence offsets were within 0.38 eV, but 19 missed by over 1 eV, and the worst by 3.9 eV. Sorted afterwards, those with a face that is said to be made neutral by a partly filled plane, or with a warning of a field, did no better than predicting no change, and those with a gap of over 6 eV were about 1.2 eV off. The work and the dipole are unchecked. About a fifth of the library was added after this comparison: most of its magnets, ordered alloys and semimetals, every crystal of over 24 atoms, and those with Pr, Nd or a noble gas.", "properties": {"valence offset": {"bar": "missed, with a mean error in a change of 0.92 eV, against a bar of 0.35 and 1.76 for predicting no change", "least_change_taken_as_resolved": "0.95 eV"}, "conduction offset": {"bar": "missed, with a mean error in a change of 0.70 eV, against a bar of 0.35 and 1.42 for predicting no change", "least_change_taken_as_resolved": "0.95 eV"}}}, "known_limit": "Our DFT code often warns that a k-mesh, which is shifted off Γ, lacks the crystal's symmetry. For 107 bulk crystals with that warning, the HSE06 gaps were within 0.1 eV of VASP's. Its effect on the slabs is untested.", "warnings": ["Nothing tests how far the two crystals would react in time, or whether this interface could be grown. Other faces, endings or oxygen contents can give very different values."], "caution": "Some of these results are doubtful; see the notes after them.", "substrate": {"formula": "V2MoO8", "space_group": "Cmm2", "lattice_lengths_A": [3.654, 19.198, 3.999], "face": "(010)", "cells_in_the_ending": 1, "outer_planes_before_relaxing": "O, VO at 0.4 Å, O at 2.1 Å", "on_the_relaxed_bare_face": "each element's outermost atom lies at a depth of 0.0 Å for O, 0.4 Å for V and 4.0 Å for Mo", "hse06_gap_eV": 1.95, "r2scan_rvv10_gap_without_spin_orbit_coupling_eV": 1.01, "spin_orbit_coupling_included": true, "bare_ionisation_energy_eV": 8.05, "bare_electron_affinity_eV": 6.1}, "film": {"formula": "SrZn2P2", "space_group": "P-3m1", "lattice_lengths_A": [4.068, 4.068, 7.079], "face": "(0001)", "cells_in_the_ending": 1, "outer_planes_before_relaxing": "Zn, P at 0.7 Å, Sr at 2.6 Å", "on_the_relaxed_bare_face": "each element's outermost atom lies at a depth of 0.0 Å for Zn, 0.3 Å for P and 2.4 Å for Sr", "note": "The lattice lengths are the unstrained crystal's, and the bare levels the strained film's.", "hse06_gap_eV": 1.45, "r2scan_rvv10_gap_without_spin_orbit_coupling_eV": 1.05, "spin_orbit_coupling_included": true, "bare_ionisation_energy_eV": 5.01, "bare_electron_affinity_eV": 3.56}, "fit": "2 cells of SrZn₂P₂(0001) on 2 of V₂MoO₈(010), with [11-20] along [001], in 29.2 Å² and 106 atoms; the film is strained by +3.7% and −1.7% in the plane and −0.4% along its normal", "values": {"valence_offset_eV": 1.62, "conduction_offset_eV": 1.12, "work_of_separation_J_per_m2": 0.96, "shortest_distance_across_A": 2.04, "interface_dipole_eV": -1.41, "alignment": "staggered (type II), with the lower conduction edge in V₂MoO₈ and the higher valence edge in SrZn₂P₂"}, "standard_errors": {"valence_offset_eV": 0.2, "conduction_offset_eV": 0.2, "interface_dipole_eV": 0.2}, "definitions": {"valence_offset_eV": "The film's valence edge less the substrate's.", "conduction_offset_eV": "The film's conduction edge less the substrate's.", "work_of_separation_J_per_m2": "The energy to part the interface into two relaxed slabs, with the film still strained.", "shortest_distance_across_A": "The shortest distance between an atom of the substrate and one of the film.", "interface_dipole_eV": "How far joining raises the film's levels against the substrate's, from where a common vacuum level puts them.", "standard_errors": "Rough allowances for tied endings, a field in a slab, charge in r²SCAN's bands or a semimetal's gap on the k-mesh. They aren't statistical, and leave out the method's own error."}, "search": ["the learned potential PET-MAD, with D3's dispersion, relaxed 32 placings, and has a work of separation of 1.06 J/m² for this one", "V₂MoO₈ ends, before relaxing and in one cell of its face, in O, VO at 0.4 Å, O at 2.1 Å", "SrZn₂P₂ ends, before relaxing and in one cell of its face, in Zn, P at 0.7 Å, Sr at 2.6 Å"], "other_endings": [], "bonding": "shortest distance across 2.04 Å (Zn–O, the film's atom first); contacts within 1.17 times their covalent radii and 0.7 Å of both atoms' shortest: Zn–O 6.8 per nm² at 2.04–2.09 Å", "structure": {"cell_A": [[0.0, 3.999, 0.0], [-7.308, 0.0, 0.0], [0.0, 0.0, 69.12]], "symbols": "O V O O Mo O O O O V O O V O O Mo O O O O V O O V O O Mo O O O O V O O V O O Mo O O O O V O O V O O Mo O O O O V O O V O O Mo O O O O V O Zn P Sr P Zn Zn P Sr P Zn Zn P Sr P Zn Zn P Sr P Zn Zn P Sr P Zn Zn P Sr P Zn Zn P Sr P Zn Zn P Sr P Zn", "substrate_atoms": 66, "positions_from_the_learned_potential_A": [[-1.95, 3.45, 6.92], [-7.24, 3.78, 7.33], [-3.72, 1.37, 7.09], [-3.66, 3.6, 9.06], [-3.78, 3.91, 10.93], [-3.74, 1.61, 10.93], [-1.88, 3.53, 10.94], [-0.0, 3.6, 12.8], [-3.65, 1.58, 14.52], [-3.65, 3.97, 14.53], [-1.83, 3.65, 14.93], [-3.65, 3.65, 16.51], [-1.83, 3.97, 16.91], [-1.83, 1.58, 16.92], [-1.83, 3.6, 18.65], [-1.83, 3.9, 20.52], [-1.83, 1.6, 20.52], [-3.65, 3.53, 20.52], [-1.83, 3.6, 22.4], [-1.83, 1.58, 24.12], [-1.83, 3.97, 24.13], [-3.65, 3.65, 24.53], [-1.83, 3.65, 26.11], [-0.0, 3.97, 26.51], [-3.65, 1.58, 26.52], [-3.65, 3.6, 28.24], [-3.67, 3.87, 30.08], [-3.66, 1.57, 30.15], [-1.83, 3.51, 30.16], [-0.02, 3.59, 32.04], [-3.7, 1.39, 33.84], [-3.69, 3.78, 33.72], [-1.77, 3.64, 34.24], [-5.6, 3.45, 6.92], [-3.59, 3.78, 7.33], [-0.07, 1.37, 7.09], [-0.0, 3.6, 9.06], [-0.13, 3.91, 10.93], [-0.09, 1.61, 10.93], [-5.54, 3.53, 10.94], [-3.65, 3.6, 12.8], [-7.31, 1.58, 14.52], [-7.31, 3.97, 14.53], [-5.48, 3.65, 14.93], [-7.31, 3.65, 16.51], [-5.48, 3.97, 16.91], [-5.48, 1.58, 16.92], [-5.48, 3.6, 18.65], [-5.48, 3.9, 20.52], [-5.48, 1.6, 20.52], [-7.31, 3.53, 20.52], [-5.48, 3.6, 22.4], [-5.48, 1.58, 24.12], [-5.48, 3.97, 24.13], [-7.31, 3.65, 24.53], [-5.48, 3.65, 26.11], [-3.65, 3.97, 26.51], [-7.31, 1.58, 26.52], [-7.31, 3.6, 28.24], [-0.01, 3.89, 30.09], [-0.0, 1.58, 30.13], [-5.49, 3.5, 30.17], [-3.64, 3.52, 32.05], [-7.23, 1.51, 33.77], [-0.0, 3.91, 33.71], [-5.46, 3.41, 34.21], [-7.0, 0.54, 62.2], [-5.77, 2.54, 61.86], [-0.9, 2.54, 59.8], [-6.96, 0.54, 57.87], [-5.72, 2.54, 57.22], [-6.97, 0.54, 55.38], [-5.74, 2.54, 54.72], [-0.86, 2.54, 52.77], [-6.95, 0.54, 50.83], [-5.72, 2.54, 50.17], [-6.97, 0.54, 48.33], [-5.74, 2.54, 47.67], [-0.86, 2.54, 45.72], [-6.95, 0.54, 43.78], [-5.72, 2.54, 43.12], [-6.97, 0.54, 41.28], [-5.72, 2.54, 40.65], [-0.83, 2.55, 38.62], [-6.89, 0.56, 36.78], [-5.63, 2.57, 36.07], [-3.35, 2.54, 62.2], [-2.11, 0.54, 61.86], [-4.55, 0.54, 59.8], [-3.3, 2.54, 57.87], [-2.06, 0.54, 57.22], [-3.32, 2.54, 55.38], [-2.08, 0.54, 54.72], [-4.52, 0.54, 52.77], [-3.3, 2.54, 50.83], [-2.06, 0.54, 50.17], [-3.32, 2.54, 48.33], [-2.08, 0.54, 47.67], [-4.52, 0.54, 45.72], [-3.3, 2.54, 43.78], [-2.06, 0.54, 43.12], [-3.32, 2.54, 41.28], [-2.07, 0.54, 40.65], [-4.49, 0.53, 38.62], [-3.24, 2.53, 36.77], [-1.96, 0.51, 36.12]], "relaxed_positions_A": [[-1.95, 3.45, 6.92], [-7.24, 3.78, 7.33], [-3.72, 1.37, 7.09], [-3.66, 3.6, 9.06], [-3.78, 3.91, 10.93], [-3.74, 1.61, 10.93], [-1.88, 3.53, 10.94], [0.0, 3.6, 12.8], [-3.65, 1.58, 14.52], [-3.65, 3.97, 14.53], [-1.83, 3.65, 14.93], [-3.65, 3.65, 16.51], [-1.83, 3.97, 16.91], [-1.83, 1.58, 16.92], [-1.83, 3.6, 18.65], [-1.83, 3.9, 20.52], [-1.83, 1.6, 20.52], [-3.65, 3.53, 20.52], [-1.83, 3.6, 22.4], [-1.83, 1.58, 24.12], [-1.83, 3.97, 24.13], [-3.65, 3.65, 24.53], [-1.83, 3.65, 26.11], [0.0, 3.97, 26.51], [-3.65, 1.58, 26.52], [-3.65, 3.6, 28.24], [-3.67, 3.86, 30.09], [-3.66, 1.56, 30.15], [-1.83, 3.48, 30.15], [-0.01, 3.6, 32.04], [-3.71, 1.39, 33.86], [-3.69, 3.78, 33.72], [-1.78, 3.65, 34.22], [-5.6, 3.45, 6.92], [-3.59, 3.78, 7.33], [-0.07, 1.37, 7.09], [-0.0, 3.6, 9.06], [-0.13, 3.91, 10.93], [-0.09, 1.61, 10.93], [-5.54, 3.53, 10.94], [-3.65, 3.6, 12.8], [-7.31, 1.58, 14.52], [-7.31, 3.97, 14.53], [-5.48, 3.65, 14.93], [-7.31, 3.65, 16.51], [-5.48, 3.97, 16.91], [-5.48, 1.58, 16.92], [-5.48, 3.6, 18.65], [-5.48, 3.9, 20.52], [-5.48, 1.6, 20.52], [-7.31, 3.53, 20.52], [-5.48, 3.6, 22.4], [-5.48, 1.58, 24.12], [-5.48, 3.97, 24.13], [-7.31, 3.65, 24.53], [-5.48, 3.65, 26.11], [-3.65, 3.97, 26.51], [-7.31, 1.58, 26.52], [-7.31, 3.6, 28.24], [-0.01, 3.87, 30.1], [-0.0, 1.57, 30.13], [-5.48, 3.48, 30.17], [-3.64, 3.53, 32.05], [-7.25, 1.53, 33.79], [-0.02, 3.93, 33.71], [-5.46, 3.42, 34.19], [-7.0, 0.55, 62.2], [-5.76, 2.55, 61.86], [-0.89, 2.55, 59.8], [-6.95, 0.55, 57.88], [-5.71, 2.55, 57.22], [-6.96, 0.56, 55.38], [-5.73, 2.56, 54.72], [-0.86, 2.55, 52.77], [-6.94, 0.55, 50.83], [-5.71, 2.55, 50.17], [-6.96, 0.56, 48.33], [-5.73, 2.56, 47.67], [-0.86, 2.55, 45.72], [-6.94, 0.55, 43.78], [-5.71, 2.55, 43.12], [-6.96, 0.56, 41.28], [-5.73, 2.55, 40.64], [-0.83, 2.56, 38.64], [-6.89, 0.57, 36.74], [-5.61, 2.55, 36.03], [-3.34, 2.55, 62.2], [-2.1, 0.55, 61.86], [-4.54, 0.55, 59.8], [-3.3, 2.55, 57.88], [-2.06, 0.55, 57.22], [-3.31, 2.56, 55.38], [-2.08, 0.56, 54.72], [-4.51, 0.55, 52.77], [-3.29, 2.55, 50.83], [-2.06, 0.55, 50.17], [-3.31, 2.56, 48.33], [-2.08, 0.56, 47.67], [-4.51, 0.55, 45.72], [-3.29, 2.55, 43.78], [-2.06, 0.55, 43.12], [-3.31, 2.56, 41.28], [-2.07, 0.56, 40.64], [-4.49, 0.55, 38.64], [-3.24, 2.55, 36.74], [-1.96, 0.55, 36.1]], "largest_force_eV_per_A": 0.073}, "notes_on_the_results": {"warnings": ["Alone, the slab of V₂MoO₈ has states deep in its gap, as a face that isn't fully reconstructed does. Its bare levels, the dipole and the work may therefore be far from a real surface's, and so may the line-up where the crystals hardly bond.", "In r²SCAN's narrower gaps the two crystals' bands overlap, so charge that passes between them may make the offsets too small."]}, "run_times": ["structure search with the learned potential PET-MAD and D3 (106 atoms): 261 s on 16 vCPUs (AMD EPYC).", "r²SCAN+rVV10 potentials and edges of a bulk crystal in our DFT code, 2 runs (5 to 11 atoms): 5 to 14 s each on 16 vCPUs (AMD EPYC, Intel Xeon).", "HSE06 band edges of a bulk crystal in our DFT code, 2 runs (5 to 11 atoms): 10 to 19 s each on 16 vCPUs (Intel Xeon).", "r²SCAN+rVV10 relaxation of a slab in our DFT code, 3 runs (40 to 106 atoms): 28 to 782 s each on 16 vCPUs (Intel Xeon).", "r²SCAN+rVV10 single point of a slab in our DFT code, 3 runs (40 to 106 atoms): 43 to 257 s each on 16 vCPUs (Intel Xeon)."]}